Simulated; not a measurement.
{"property": "energy of slip along a plane", "host": "Ru", "host_structure": "fcc", "slip": "slip by 1/2[1 -1 0] on (1 1 1)", "series": ["The slip by 1/2[1 -1 0] on (1 1 1) in fcc crystals", "Slip in fcc Ru"], "definition": "It's the generalised stacking-fault energy: the excess over the perfect crystal, for each unit of area, as the crystal above a plane slips on that below. Its highest value is the unstable fault energy, and isn't a dislocation's Peierls barrier. On the straight path the atoms and the cell relax only along the normal. Its second half mirrors its first. On the free path they also relax sideways, at right angles to the vector. No atom relaxes along the vector, and the plane keeps its smallest cell, so a lower route may exist.", "method": "r²SCAN, with plane waves and PAW, in a leaning periodic cell of 10 atoms with no vacuum, and one slip plane in its 22 Å. The learned potential PET-MAD mapped 99 shifts, up to 0.9 Å to either side of the straight path. Its lowest route gave the free path's starts. The plane waves faded out smoothly about a cutoff of 450 eV, with Gaussian smearing of 0.2 eV, and energies are taken to zero width. It was relaxed on 17×17×2 k-points, and its energy is on 32×32×4. The DFT code's search for lower electronic states ran on each final structure, and included magnetic ones. PBEsol, RPBE and LDA repeated the highest points as single points on r²SCAN's structures, at 360, 360 and 360 eV. The structures were scaled by 0.996 for PBEsol, 1.012 for RPBE and 0.990 for LDA, which brings the pure host to that functional's own volume. There is no spin–orbit coupling, and no vibration or temperature. Neighbours are listed out to 3.27 Å, or to 1.22 times the nearest one's distance if that is more.", "known_errors": "The energy of slip hasn't been checked against measurements. Cells half as long again moved six curves' tops by 0.3% on average. A search on a wider grid, with about four times the points, found no lower unbroken path for any of 20 curves drawn at random.", "doubts": ["Some of these results are doubtful; see the notes after them."], "geometry_r2SCAN": {"vector_in_the_printed_cells_ang": [1.338, -2.318, 0.0], "its_length_ang": 2.677, "gap_between_the_atomic_planes_ang": 2.186}, "straight_path": {"highest_energy_mJ_per_m2": {"r2SCAN": 1194, "PBEsol": 1282, "RPBE": 1097, "LDA": 1321}, "agreement": "The methods agree on the sign. They span 224, or 18% of their mean size.", "its_share_of_the_vector": 0.5, "steepest_slope_r2SCAN_GPa": 15.82, "curve_r2SCAN": {"share_of_the_vector": [0.1, 0.2, 0.3, 0.4, 0.5], "energy_mJ_per_m2": [197, 603, 940, 1132, 1194], "restoring_stress_GPa": [13.34, 14.78, 9.71, 4.5, 0.0], "expansion_along_the_normal_ang": [0.02, 0.06, 0.09, 0.11, 0.11], "shortest_distance_across_the_plane_ang": ["Ru–Ru 2.59", "Ru–Ru 2.56", "Ru–Ru 2.53", "Ru–Ru 2.52", "Ru–Ru 2.51"]}, "at_the_highest_point_r2SCAN": {"on_the_coarser_mesh_mJ_per_m2": 1134, "nearest_inequivalent_atoms": [{"element": "Ru", "height_ang": -3.31, "neighbours_ang": "3 Ru at 2.620, 6 Ru at 2.677, 3 Ru at 2.704", "bader_charge_e": 0.01}, {"element": "Ru", "height_ang": -1.19, "neighbours_ang": "1 Ru at 2.507, 3 Ru at 2.620, 6 Ru at 2.677, 2 Ru at 3.142", "bader_charge_e": -0.01}], "cell_ang": [[2.677, 0.0, 0.0], [1.338, 2.318, 0.0], [-0.669, -0.386, 21.968]], "atoms_ang": ["Ru 1.338 0.773 1.118", "Ru 2.677 1.545 3.296", "Ru 0.000 0.000 5.478", "Ru 1.338 0.773 7.697", "Ru 2.677 1.545 9.812", "Ru 2.008 1.159 12.197", "Ru 3.346 1.932 14.312", "Ru 0.669 0.386 16.531", "Ru 2.008 1.159 18.713", "Ru 3.346 1.932 20.891"]}}, "free_path": {"highest_energy_mJ_per_m2": {"r2SCAN": 545, "PBEsol": 585, "RPBE": 499, "LDA": 607}, "agreement": "The methods agree on the sign. They span 108, or 19% of their mean size.", "its_share_of_the_vector": 0.77, "curve_r2SCAN": {"share_of_the_vector": [0.1, 0.2, 0.3, 0.4, 0.5, 0.6, 0.7, 0.77, 0.8, 0.9], "energy_mJ_per_m2": [191, 512, 376, -252, -610, -252, 376, 545, 512, 191], "restoring_stress_GPa": [12.52, 7.31, -17.65, -23.22, 0.0, 23.22, 17.65, -0.39, -7.31, -12.52], "expansion_along_the_normal_ang": [0.02, 0.04, 0.0, -0.07, -0.1, -0.07, 0.0, 0.04, 0.04, 0.02], "move_to_the_side_ang": [-0.03, -0.2, -0.55, -0.72, -0.77, -0.72, -0.55, -0.31, -0.2, -0.03], "shortest_distance_across_the_plane_ang": ["Ru–Ru 2.60", "Ru–Ru 2.63", "Ru–Ru 2.56", "Ru–Ru 2.53", "Ru–Ru 2.61", "Ru–Ru 2.53", "Ru–Ru 2.56", "Ru–Ru 2.65", "Ru–Ru 2.63", "Ru–Ru 2.60"]}, "at_the_highest_point_r2SCAN": {"on_the_coarser_mesh_mJ_per_m2": 501, "nearest_inequivalent_atoms": [{"element": "Ru", "height_ang": -5.49, "neighbours_ang": "3 Ru at 2.673, 6 Ru at 2.677, 1 Ru at 2.686, 2 Ru at 2.704", "bader_charge_e": -0.01}, {"element": "Ru", "height_ang": -3.28, "neighbours_ang": "2 Ru at 2.623, 1 Ru at 2.659, 6 Ru at 2.677, 1 Ru at 2.686, 2 Ru at 2.704", "bader_charge_e": 0.01}, {"element": "Ru", "height_ang": -1.14, "neighbours_ang": "2 Ru at 2.623, 1 Ru at 2.647, 2 Ru at 2.657, 6 Ru at 2.677, 1 Ru at 3.217", "bader_charge_e": -0.01}], "cell_ang": [[2.677, 0.0, 0.0], [1.338, 2.318, 0.0], [-0.577, -1.168, 21.896]], "atoms_ang": ["Ru 1.329 0.767 1.071", "Ru 2.671 1.542 3.252", "Ru 2.675 -0.001 5.433", "Ru 1.319 0.762 7.644", "Ru 2.693 1.555 9.778", "Ru 2.070 0.360 12.066", "Ru 0.767 1.154 14.201", "Ru 0.750 -0.402 16.412", "Ru 2.092 0.373 18.593", "Ru 0.757 1.148 20.774"]}}, "perfect_crystal_r2SCAN": {"space_group": "Fm-3m (225)", "unstrained_cell_to_which_the_indices_refer": {"a_ang": 3.786, "b_ang": 3.786, "c_ang": 3.786, "alpha": 90.0, "beta": 90.0, "gamma": 90.0}, "bulk_modulus_at_fixed_shape_and_sites_GPa": 332, "atoms": [{"element": "Ru", "neighbours_ang": "12 Ru at 2.677", "bader_charge_e": 0.0}]}, "notes_on_the_results": {"doubts": ["The free path has a cusp or a jump between two of its points, so its true top may lie between them."]}, "run_times": ["r²SCAN relaxation of the perfect crystal, in the DFT code (1 atoms): 14 s on 8 vCPUs (AMD EPYC).", "a search of paths of slip on the learned potential PET-MAD (6 atoms): 25 s on 16 vCPUs (AMD EPYC).", "r²SCAN single points of the perfect crystal, in the DFT code (10 atoms): 170 s on 8 vCPUs (AMD EPYC).", "r²SCAN relaxations and single points along a slip, in the DFT code, 4 runs (10 atoms): 264 to 2,727 s each on 16 vCPUs (AMD EPYC).", "PBEsol search for the perfect crystal's volume, in the DFT code (1 atoms): 8 s on 8 vCPUs (AMD EPYC).", "PBEsol single points on r²SCAN's structures, in the DFT code (10 atoms): 88 s on 32 vCPUs (AMD EPYC).", "RPBE search for the perfect crystal's volume, in the DFT code (1 atoms): 7 s on 8 vCPUs (AMD EPYC).", "RPBE single points on r²SCAN's structures, in the DFT code (10 atoms): 179 s on 16 vCPUs (AMD EPYC).", "LDA search for the perfect crystal's volume, in the DFT code (1 atoms): 4 s on 8 vCPUs (AMD EPYC).", "LDA single points on r²SCAN's structures, in the DFT code (10 atoms): 109 s on 32 vCPUs (AMD EPYC)."]}